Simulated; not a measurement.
{"title": "Zn (adatom) + In (top layer) → Zn (top layer) + In (adatom), on InN(10-10)", "sort": "incorporation of an adatom", "process": "epitaxy on InN from the vapour, or its doping, pretreatment or contamination", "equation": "Zn (adatom) + In (top layer) → Zn (top layer) + In (adatom)", "surface": "InN(10-10): the unreconstructed m-plane. It is clean.", "series": [{"series": "incorporation of an adatom, as the dopant changes (its sublattice: cation sites; crystal: InN; face: (10-10); cover: none)", "what_changes": "the dopant", "here": "Zn"}, {"series": "incorporation of an adatom, as the crystal changes (dopant: Zn; its sublattice: cation sites; face: (10-10); cover: none)", "what_changes": "the crystal", "here": "InN"}, {"series": "incorporation of an adatom, as the face changes (dopant: Zn; its sublattice: cation sites; crystal: InN; cover: none)", "what_changes": "the face", "here": "(10-10)"}], "method": {"slab": "The slab has 6 atomic layers, and was built at the bulk's r²SCAN+rVV10 lattice constants. Its lowest two layers are held, as is the underside's ending of H. The top's reconstruction and cover were chosen, and weren't tested against others. For this record DFT relaxed all but the 48 held atoms of the slab's 113 (In₄₈ZnN₄₈H₁₆), in a periodic cell of 14.15 by 11.41 Å at 90° (1.61 nm²) that is 22.5 Å high.", "dft": "Plane-wave PAW DFT in our DFT code, with a cutoff of 510 eV (around which the plane waves fade out), a 2×2 mesh of k-points shifted from Γ by 0.5 and 0.5 of a step, Gaussian smearing of 0.02 eV and a dipole correction. Structures were converged on r²SCAN+rVV10's own forces, to 0.03 eV/Å unless a doubt says otherwise, by our optimiser, in which a learned potential only chooses the next point. Each energy is then a single point with a search for lower electronic states, magnetic ones included. The values in HSE06-D3(BJ), rev-vdW-DF2 and RPBE are such single points on r²SCAN+rVV10's structures, and not those methods' own minima or saddles. RPBE has no dispersion term, so can put a state that dispersion binds, as it does a large adsorbed molecule, far too high.", "search": "Where a state's sites or forms were searched, that was done with the potential PET-MAD (PET-MAD-S 1.6, learned from r²SCAN without spin), with D3(BJ) added. DFT relaxed the lowest few, and its lowest is given, passing over any that were seen to have split or swapped atoms. A lower form may exist."}, "known_errors": ["This sort of energy hasn't been checked against measurements.", "On our structures, mostly of non-metals, VASP's single points repeated 133 of r²SCAN+rVV10's barriers to 0.008 eV on average (1% of their mean size), and 159 reaction energies to 0.012 eV (1%). A finer k-mesh moved such values by under 0.01 eV on average (under 1%), and by 0.17 eV at most.", "Energies are electronic ones, extrapolated to no smearing, with no zero-point, thermal or entropy terms and no spin–orbit coupling. They hold for this slab and coverage, and the slab's size wasn't varied for this case."], "values": [{"quantity": "incorporation energy", "definition": "The change in energy as an adatom of Zn and one In atom of the top layer swap roles, which is negative where that is favoured. Each adatom is in the lowest place that was found near the site, other than those in which it enters the lattice, which can be lower. No path between the two was calculated.", "eV": {"r²SCAN+rVV10": -0.67, "HSE06-D3(BJ)": -0.65, "rev-vdW-DF2": -0.75, "RPBE": -0.81}, "agreement": "The slab's 3 methods with dispersion agree on the sign, and span 0.10 eV, or 15% of r²SCAN+rVV10's value. RPBE, without dispersion, has the same sign as r²SCAN+rVV10."}], "states": {"about": "All of these are r²SCAN+rVV10's, unless a key names another method. An atom's number is its place in the cell, and a bonded neighbour is any atom within about 1.3 times the sum of the covalent radii, which at a saddle can be a mere contact. A slab's gap and edges are those of the whole thin slab at its k-points, surface states and underside included, so they aren't the material's own. Those points omit Γ, so they can overstate even the slab's gap, and serve only to compare states. The dipole is the whole cell's, and is positive where its positive end is on top.", "each": [{"state": "Zn as an adatom", "formula": "In₄₈ZnN₄₈H₁₆", "forms_relaxed_by_dft": 3, "bonded_neighbours_Å": {"Zn113": "N14 1.92, In2 2.59, In19 3.07, In18 3.07", "In2": "N6 2.07, N23 2.24, N22 2.24, Zn113 2.59"}, "bader_charges_e": {"Zn113": 0.38, "In2": 1.21}, "gap_eV": {"r²SCAN+rVV10": 0.98, "HSE06-D3(BJ)": 1.5}, "band_edges_from_the_vacuum_eV": {"r²SCAN+rVV10": {"highest_filled": -4.99, "lowest_empty": -4.02}, "HSE06-D3(BJ)": {"highest_filled": -5.2, "lowest_empty": -3.7}}, "dipole_e_Å": 0.66, "positions_Å": "In2 5.31 2.94 14.98; N6 5.31 5.00 14.83; N14 5.31 -0.72 14.86; In18 3.49 0.00 13.81; In19 7.12 0.00 13.81; N22 3.58 2.14 13.79; N23 7.04 2.14 13.79; Zn113 5.31 0.66 16.20"}, {"state": "Zn in the top layer, and the In atom that it displaced as an adatom nearby", "formula": "In₄₈ZnN₄₈H₁₆", "forms_relaxed_by_dft": 7, "bonded_neighbours_Å": {"In113": "N6 2.26, N7 2.59", "Zn2": "N6 1.96, N22 1.97, N23 1.98"}, "bader_charges_e": {"In113": 0.62, "Zn2": 1.04}, "gap_eV": {"r²SCAN+rVV10": 1.05, "HSE06-D3(BJ)": 1.55}, "band_edges_from_the_vacuum_eV": {"r²SCAN+rVV10": {"highest_filled": -5.19, "lowest_empty": -4.14}, "HSE06-D3(BJ)": {"highest_filled": -5.4, "lowest_empty": -3.85}}, "dipole_e_Å": 0.56, "positions_Å": "Zn2 5.31 3.01 14.35; N6 5.43 4.91 14.83; N7 8.70 5.01 14.90; N22 3.62 2.17 13.80; N23 7.00 2.16 13.76; In113 6.77 5.08 16.64"}]}, "run_times": ["relaxations with the learned potential PET-MAD and D3(BJ), 2 runs (113 atoms): 97 to 171 s each on 8 vCPUs (AMD EPYC).", "r²SCAN+rVV10 relaxation in our DFT code, with the learned potential PET-MAD choosing the steps, 10 runs (113 atoms): 94 to 338 s each on 16 vCPUs (AMD EPYC, Intel Xeon).", "r²SCAN+rVV10 single point in our DFT code, with a search for lower electronic states, 10 runs (113 atoms): 119 to 343 s each on 16 vCPUs (AMD EPYC, Intel Xeon).", "rev-vdW-DF2 single point in our DFT code, with a search for lower electronic states, 2 runs (113 atoms): 172 to 175 s each on 16 vCPUs (AMD EPYC).", "RPBE single point in our DFT code, with a search for lower electronic states, 2 runs (113 atoms): 102 to 159 s each on 16 vCPUs (AMD EPYC).", "HSE06-D3(BJ) single point in our DFT code, with a search for lower electronic states, 2 runs (113 atoms): 22 to 24 s each on one H200."]}